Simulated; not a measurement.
{"formula": "Fr2PtSb", "space_group": "Amm2", "property": "Bader charges", "method": {"name": "r²SCAN+rVV10, with Bader's analysis of the density", "program": "our DFT code", "known_error": "In our tests on over 100 crystals, our DFT code's and VASP's mean charges of an element differed by 0.01 e in the median, and by about 0.3 e at most, in perchlorates, where our DFT code's match a calculation with all the electrons."}, "notes": ["Sites are numbered by element in the order of the structure's list, and are given only where an element's atoms differ by 0.05 e or more.", "A Bader charge is not an oxidation state: in a salt it's usually smaller, and in an alloy it also counts how the atoms share the space.", "Our own script averages the atoms' charges, and gives any maximum of the density on a bond between two like atoms of a non-metal or metalloid to those atoms.", "Electrons between the atoms, as in an electride, count as an atom's unless the density has a maximum there.", "The values leave out spin–orbit coupling.", "The remaining notes are on the crystal's structure and ground state.", "Nearly all the compounds of Fr from which the hull is built are copies of like elements' compounds, so a missing competing phase is likelier than usual.", "r²SCAN+rVV10 can give a metal moments that are too large, or that the real one lacks, and can choose the wrong order."], "values": {"mean_charges_e": {"Fr": 0.7, "Pt": -0.92, "Sb": -0.47}, "charges_of_unlike_sites_e": {"Sb1": -0.44, "Sb2": -0.5}, "mean_basin_volumes_Å3": {"Fr": 44.0, "Pt": 33.1, "Sb": 44.4}}, "structure": {"cell": {"a": 7.132, "b": 11.935, "c": 7.774}, "sites": [["Fr", "4d", 0, 0.1632, 0], ["Fr", "4e", 0.5, 0.1724, 0.3918], ["Pt", "4c", 0.2989, 0, 0.7016], ["Sb", "2a", 0, 0, 0.5193], ["Sb", "2b", 0.5, 0, 0.9759]], "relaxed_in": "r²SCAN+rVV10", "starting_structure": "a guess, made by putting other elements into another crystal's structure, with its cell estimated from like compounds, by learned potentials and a fit to DFT's volumes"}, "ground_state": {"method": "r²SCAN+rVV10", "program": "our DFT code", "energy_above_hull_meV_per_atom": 24, "magnetic_order": "antiferromagnetic"}, "notes_on_the_results": {"notes": ["The remaining notes are on the crystal's structure and ground state.", "Spin–orbit coupling takes the ground state's density of states at the Fermi level from 0.27 to 0.37 per eV per atom."]}, "run_times": {"this_property": ["Our DFT code, r²SCAN+rVV10 single point with Bader charges (16 atoms, 150 k-points, spin-polarised): 3.0 min on 16 vCPUs (Intel Xeon)."]}}